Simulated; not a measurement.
{"step": "HF* → F* + H*", "face": "IrAl(110)", "method": "r²SCAN+rVV10 single points in two plane-wave PAW programs, our DFT code and VASP 6.6.1 (at 600 eV, mostly on its GW or hard potentials, with real-space projectors and from a rough start in RPBE), on a saddle and the minima on its two sides, as rev-vdW-DF2 made them from a learned potential's path. They share the slab of 64 atoms, the k-mesh and the smearing. Both values are without spin, so that they can be compared. rev-vdW-DF2 found no moment at the saddle, though r²SCAN may have a lower, magnetic state. The minima needn't be the lowest states of the reactants and products, and a star marks what is adsorbed. This tests the programs, and says nothing of the functional's own error.", "bonded": {"before": "F to 1 Al", "top": "F to 1 Al", "after": "F to 1 Al; H to 1 Ir"}, "top_above_the_minimum_before_it_eV": {"our DFT code": 0.018, "VASP": 0.015, "difference": "0.003 eV, of values near zero"}, "top_above_the_minimum_after_it_eV": {"our DFT code": 1.115, "VASP": 1.112, "difference": "0.003 eV, 0.3% of their mean size"}, "run_times": ["r²SCAN+rVV10 single point on a slab in our DFT code, with a search for lower electronic states, 3 runs (66 atoms): 79 to 601 s each on 16 vCPUs (AMD EPYC, Intel Xeon)."]}